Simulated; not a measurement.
{"material": "Pbca PdSe₂(001) on I-42m Cu₂ZnSiTe₄(001)", "family": "junctions of semiconductors and insulators", "design": {"substrate": "Cu2ZnSiTe4", "film": "PdSe2", "fit": 1}, "method": "One abrupt interface between two stoichiometric slabs in vacuum, at 0 K, with the film strained to the substrate. Indices are on the axes of each space group's standard setting. Each crystal was relaxed beforehand in r²SCAN+rVV10 in VASP. The learned potential PET-MAD ranked its faces and endings, and with D3 chose the arrangement, and but for magnetic metals and some other magnets set the film's thinning and inner displacements and each slab's far face, which DFT holds as they are. r²SCAN+rVV10 in our DFT code (PAW, 480 eV, dipole correction) relaxed up to 6 Å on each side of the interface, and the same atoms of each slab alone, for up to three pairs of endings. The values are those of the pair with the highest work of separation less the cost of its two cuts, which is the potential's less what the bare slabs gain in DFT. Band edges are those of the unstrained bulk crystals in HSE06, plus any spin–orbit shift, lined up by the atoms' potentials in each slab's middle, and followed to the interface along any field there. The spin–orbit shifts of PdSe₂ are HSE06's own, on that build. They're how far the whole zone's edges move, against the mean potential, when the coupling is turned on. The spin–orbit shifts of Cu₂ZnSiTe₄ are from r²SCAN in VASP.", "check_against_measurements": {"summary": "The valence offsets were compared with published measurements on 103 pairs, whatever face was measured, and the conduction offsets on 40, many of them derived from measured gaps. They were 0.91 and 0.93 eV off (root mean square). Half of the valence offsets were within 0.38 eV, but 19 missed by over 1 eV, and the worst by 3.9 eV. Sorted afterwards, those with a face that is said to be made neutral by a partly filled plane, or with a warning of a field, did no better than predicting no change, and those with a gap of over 6 eV were about 1.2 eV off. The work and the dipole are unchecked. About a fifth of the library was added after this comparison: most of its magnets, ordered alloys and semimetals, every crystal of over 24 atoms, and those with Pr, Nd or a noble gas.", "properties": {"valence offset": {"bar": "missed, with a mean error in a change of 0.92 eV, against a bar of 0.35 and 1.76 for predicting no change", "least_change_taken_as_resolved": "0.95 eV"}, "conduction offset": {"bar": "missed, with a mean error in a change of 0.70 eV, against a bar of 0.35 and 1.42 for predicting no change", "least_change_taken_as_resolved": "0.95 eV"}}}, "known_limit": "Our DFT code often warns that a k-mesh, which is shifted off Γ, lacks the crystal's symmetry. For 107 bulk crystals with that warning, the HSE06 gaps were within 0.1 eV of VASP's. Its effect on the slabs is untested.", "warnings": ["Nothing tests how far the two crystals would react in time, or whether this interface could be grown. Other faces, endings or oxygen contents can give very different values."], "caution": "Some of these results are doubtful; see the notes after them.", "substrate": {"formula": "Cu2ZnSiTe4", "space_group": "I-42m", "lattice_lengths_A": [5.952, 5.952, 11.845], "face": "(001)", "cells_in_the_ending": 1, "outer_planes_before_relaxing": "Cu, Te₂ at 1.4 Å, ZnSi at 3.0 Å (the cut goes through a plane of Cu₂, and leaves it partly filled, with Cu)", "on_the_relaxed_bare_face": "each element's outermost atom lies at a depth of 0.0 Å for Cu, 0.2 Å for Te, 1.7 Å for Zn and 1.8 Å for Si", "hse06_gap_eV": 0.88, "r2scan_rvv10_gap_without_spin_orbit_coupling_eV": 0.5, "spin_orbit_coupling_included": true, "bare_ionisation_energy_eV": 4.71, "bare_electron_affinity_eV": 3.83}, "film": {"formula": "PdSe2", "space_group": "Pbca", "lattice_lengths_A": [5.777, 5.901, 7.745], "face": "(001)", "cells_in_the_ending": 1, "outer_planes_before_relaxing": "Se₂, Pd₂ at 0.7 Å, Se₂ at 1.4 Å", "on_the_relaxed_bare_face": "each element's outermost atom lies at a depth of 0.0 Å for Se and 0.7 Å for Pd", "note": "The lattice lengths are the unstrained crystal's, and the bare levels the strained film's.", "hse06_gap_eV": 0.6, "r2scan_rvv10_gap_without_spin_orbit_coupling_eV": 0.07, "spin_orbit_coupling_included": true, "bare_ionisation_energy_eV": 5.14, "bare_electron_affinity_eV": 4.55}, "fit": "1 cell of PdSe₂(001) on 1 of Cu₂ZnSiTe₄(001), with [100] along [100], in 35.4 Å² and 68 atoms; the film is strained by +3.0% and +0.9% in the plane and −3.8% along its normal", "values": {"valence_offset_eV": -0.19, "conduction_offset_eV": -0.47, "work_of_separation_J_per_m2": 0.6, "shortest_distance_across_A": 2.42, "interface_dipole_eV": 0.24, "alignment": "staggered (type II), with the lower conduction edge in PdSe₂ and the higher valence edge in Cu₂ZnSiTe₄"}, "standard_errors": {}, "definitions": {"valence_offset_eV": "The film's valence edge less the substrate's.", "conduction_offset_eV": "The film's conduction edge less the substrate's.", "work_of_separation_J_per_m2": "The energy to part the interface into two relaxed slabs, with the film still strained.", "shortest_distance_across_A": "The shortest distance between an atom of the substrate and one of the film.", "interface_dipole_eV": "How far joining raises the film's levels against the substrate's, from where a common vacuum level puts them."}, "search": ["the learned potential PET-MAD, with D3's dispersion, relaxed 32 placings, and has a work of separation of 0.62 J/m² for this one", "Cu₂ZnSiTe₄ ends, before relaxing and in one cell of its face, in Cu, Te₂ at 1.4 Å, ZnSi at 3.0 Å (the cut goes through a plane of Cu₂, and leaves it partly filled, with Cu)", "PdSe₂ ends, before relaxing and in one cell of its face, in Se₂, Pd₂ at 0.7 Å, Se₂ at 1.4 Å"], "other_endings": [], "bonding": "shortest distance across 2.42 Å (Se–Cu, the film's atom first); contacts within 1.17 times their covalent radii and 0.7 Å of both atoms' shortest: Se–Cu 5.6 per nm² at 2.42–2.74 Å, Pd–Cu 2.8 per nm² at 2.91 Å", "structure": {"cell_A": [[5.952, 0.0, 0.0], [0.0, 5.952, 0.0], [0.0, 0.0, 57.6]], "symbols": "Cu Te Te Zn Si Te Te Cu Cu Te Te Zn Si Te Te Cu Cu Te Te Zn Si Te Te Cu Cu Te Te Zn Si Te Te Cu Se Se Pd Pd Se Se Se Se Pd Pd Se Se Se Se Pd Pd Se Se Se Se Pd Pd Se Se Se Se Pd Pd Se Se Se Se Pd Pd Se Se", "substrate_atoms": 32, "positions_from_the_learned_potential_A": [[2.96, 0.04, 6.97], [1.22, 4.36, 7.1], [4.75, 1.61, 7.1], [2.97, 2.97, 8.6], [5.95, 5.95, 8.68], [4.49, 4.51, 10.2], [1.46, 1.44, 10.2], [5.95, 2.98, 11.63], [2.98, 5.95, 11.63], [4.42, 1.54, 13.06], [1.54, 4.42, 13.06], [5.95, 5.95, 14.59], [2.98, 2.98, 14.59], [1.54, 1.54, 16.13], [4.42, 4.42, 16.13], [2.98, 5.95, 17.55], [5.95, 2.98, 17.55], [1.44, 4.51, 18.98], [4.51, 1.44, 18.98], [2.98, 2.98, 20.52], [5.95, 5.95, 20.52], [4.51, 4.51, 22.05], [1.44, 1.44, 22.05], [5.95, 2.98, 23.48], [2.98, 5.95, 23.48], [4.43, 1.54, 24.9], [1.51, 4.42, 24.9], [5.95, 0.01, 26.5], [2.97, 2.98, 26.43], [1.74, 1.39, 27.98], [4.25, 4.53, 27.97], [5.84, 2.8, 28.8], [1.86, 1.7, 50.63], [3.47, 4.68, 50.63], [4.13, 2.42, 49.89], [1.21, 5.4, 49.89], [0.5, 3.12, 49.28], [4.84, 0.14, 49.28], [3.48, 3.15, 46.9], [1.87, 0.17, 46.9], [1.19, 2.45, 46.24], [4.16, 5.43, 46.24], [4.84, 1.74, 45.55], [0.49, 4.72, 45.56], [1.86, 1.75, 43.2], [3.47, 4.73, 43.19], [4.16, 2.45, 42.52], [1.18, 5.43, 42.52], [0.5, 3.16, 41.83], [4.85, 0.18, 41.83], [3.49, 3.15, 39.48], [1.88, 0.17, 39.47], [1.19, 2.45, 38.79], [4.16, 5.43, 38.79], [4.84, 1.74, 38.11], [0.49, 4.72, 38.11], [1.86, 1.75, 35.75], [3.47, 4.73, 35.75], [4.16, 2.45, 35.07], [1.18, 5.43, 35.07], [0.49, 3.15, 34.4], [4.85, 0.18, 34.41], [3.46, 3.17, 32.04], [1.9, 0.19, 32.08], [1.18, 2.47, 31.41], [4.17, 5.43, 31.42], [4.86, 1.72, 30.75], [0.5, 4.74, 30.7]], "relaxed_positions_A": [[2.96, 0.04, 6.97], [1.22, 4.36, 7.1], [4.75, 1.61, 7.1], [2.97, 2.97, 8.6], [5.95, 5.95, 8.68], [4.49, 4.51, 10.2], [1.46, 1.44, 10.2], [5.95, 2.98, 11.63], [2.98, 5.95, 11.63], [4.42, 1.54, 13.06], [1.54, 4.42, 13.06], [5.95, 5.95, 14.59], [2.98, 2.98, 14.59], [1.54, 1.54, 16.13], [4.42, 4.42, 16.13], [2.98, 5.95, 17.55], [5.95, 2.98, 17.55], [1.44, 4.51, 18.98], [4.51, 1.44, 18.98], [2.98, 2.98, 20.52], [5.95, 5.95, 20.52], [4.51, 4.51, 22.05], [1.44, 1.44, 22.05], [5.95, 2.98, 23.48], [2.98, 5.95, 23.48], [4.43, 1.53, 24.89], [1.51, 4.42, 24.89], [5.95, -0.0, 26.49], [2.96, 2.97, 26.4], [1.72, 1.4, 27.98], [4.24, 4.53, 27.97], [5.85, 2.83, 28.83], [1.88, 1.71, 50.65], [3.49, 4.68, 50.65], [4.15, 2.42, 49.91], [1.22, 5.4, 49.9], [0.51, 3.12, 49.3], [4.86, 0.14, 49.3], [3.49, 3.15, 46.91], [1.89, 0.17, 46.91], [1.2, 2.45, 46.25], [4.18, 5.43, 46.25], [4.86, 1.75, 45.57], [0.51, 4.73, 45.57], [1.87, 1.75, 43.21], [3.48, 4.73, 43.21], [4.17, 2.45, 42.53], [1.2, 5.43, 42.53], [0.52, 3.16, 41.85], [4.87, 0.18, 41.85], [3.5, 3.15, 39.49], [1.9, 0.17, 39.49], [1.2, 2.45, 38.81], [4.18, 5.43, 38.81], [4.86, 1.75, 38.12], [0.51, 4.73, 38.13], [1.87, 1.75, 35.77], [3.48, 4.73, 35.76], [4.17, 2.45, 35.09], [1.2, 5.43, 35.09], [0.5, 3.16, 34.41], [4.86, 0.19, 34.41], [3.46, 3.18, 32.07], [1.9, 0.2, 32.11], [1.19, 2.47, 31.41], [4.17, 5.43, 31.43], [4.86, 1.72, 30.74], [0.51, 4.74, 30.69]], "largest_force_eV_per_A": 0.034}, "notes_on_the_results": {"warnings": ["Cu₂ZnSiTe₄'s bare levels, and so the dipole, are those of its partly filled plane, and may be far from a real surface's. So may the line-up, where the crystals hardly bond.", "Alone, the slab of PdSe₂ has states deep in its gap, as a face that isn't fully reconstructed does. Its bare levels, the dipole and the work may therefore be far from a real surface's, and so may the line-up where the crystals hardly bond.", "Alone, the slab of Cu₂ZnSiTe₄ has rearranged, moving an atom of Cu by 1.2 Å. Its bare levels are that slab's, and the work is measured against it.", "The comparison with measurements had no search of the whole zone, and took every spin–orbit shift from r²SCAN, so it doesn't test how the edges of PdSe₂ are found here."]}, "run_times": ["structure search with the learned potential PET-MAD and D3 (68 atoms): 102 s on 16 vCPUs (AMD EPYC).", "r²SCAN+rVV10 potentials and edges of a bulk crystal in our DFT code, 2 runs (8 to 12 atoms): 7 to 8 s each on 16 vCPUs (AMD EPYC).", "HSE06 band edges of a bulk crystal in our DFT code, 2 runs (8 to 12 atoms): 17 to 19 s each on 16 vCPUs (AMD EPYC).", "r²SCAN+rVV10 relaxation of a slab in our DFT code, 3 runs (32 to 68 atoms): 52 to 287 s each on 16 vCPUs (AMD EPYC, Intel Xeon).", "r²SCAN+rVV10 single point of a slab in our DFT code, 3 runs (32 to 68 atoms): 25 to 134 s each on 16 vCPUs (AMD EPYC, Intel Xeon).", "HSE06 band edges of Cu₂ZnSiTe₄, at listed points and over the zone, in our DFT code (8 atoms): 28 s on 16 vCPUs (AMD EPYC).", "HSE06 band edges of PdSe₂, at listed points and over the zone, in our DFT code (12 atoms): 21 s on 16 vCPUs (AMD EPYC).", "HSE06 band edges of PdSe₂ over the zone, without and with spin–orbit coupling, each started from r²SCAN, in our DFT code (12 atoms): 339 s on 16 vCPUs (Intel Xeon)."]}